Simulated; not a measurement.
{"title": "Be (adatom) + Ga (top layer) → Be (top layer) + Ga (adatom), on GaP(110)", "sort": "incorporation of an adatom", "process": "epitaxy on GaP from the vapour, or its doping, pretreatment or contamination", "equation": "Be (adatom) + Ga (top layer) → Be (top layer) + Ga (adatom)", "surface": "GaP(110): unreconstructed, and the face of cleavage rather than the usual one of growth. It is clean.", "series": [{"series": "incorporation of an adatom, as the dopant changes (its sublattice: cation sites; crystal: GaP; face: (110); cover: none)", "what_changes": "the dopant", "here": "Be"}, {"series": "incorporation of an adatom, as the crystal changes (dopant: Be; its sublattice: cation sites; face: (110); cover: none)", "what_changes": "the crystal", "here": "GaP"}], "method": {"slab": "The slab has 5 atomic layers, and was built at the bulk's r²SCAN+rVV10 lattice constants. Its lowest layer is held, as is the underside's ending of H. The top's reconstruction and cover were chosen, and weren't tested against others. For this record DFT relaxed all but the 24 held atoms of the slab's 73 (BeGa₃₀P₃₀H₁₂), in a periodic cell of 11.53 by 10.87 Å at 90° (1.25 nm²) that is 22.5 Å high. Any DFT that went into making the slab beforehand, as for its lattice constants, was done in our DFT code, another plane-wave PAW code.", "dft": "Plane-wave PAW DFT in VASP 6.6.1, with a cutoff of 500 eV, a 2×2 mesh of k-points shifted from Γ by 0.5 and 0.5 of a step, Gaussian smearing of 0.02 eV and a dipole correction. The PAW datasets are VASP's Be, Ga_d, H_GW and P_h, whose projectors are applied in real space on slabs. Structures were converged on r²SCAN+rVV10's own forces, to 0.03 eV/Å unless a doubt says otherwise, by our optimiser, in which a learned potential only chooses the next point. Each energy is then a single point from a fresh start, with its total moment held at a whole number. Where a closed shell on a slab had orbitals that polarise easily, or a narrow gap, a start with opposed moments was tried too, and a triplet if that won, if the gap was narrow or, in r²SCAN+rVV10, if one atom had filled and empty levels close together. A molecule with a small gap was tried at other total moments. Other methods began from r²SCAN+rVV10's moments, and on a slab kept an open shell's total. The lowest state is given, and that search can miss a lower one. The values in HSE06-D3(BJ), rev-vdW-DF2 and RPBE are such single points on r²SCAN+rVV10's structures, and not those methods' own minima or saddles. RPBE has no dispersion term, so can put a state that dispersion binds, as it does a large adsorbed molecule, far too high. Short launches in RPBE start each run, seed its spins, and print the charges of r²SCAN+rVV10's orbitals, which they then hold still. Their energies and forces, of which VASP can warn, aren't used.", "search": "Where a state's sites or forms were searched, that was done with the potential PET-MAD (PET-MAD-S 1.6, learned from r²SCAN without spin), with D3(BJ) added. DFT relaxed the lowest few, and its lowest is given, passing over any that were seen to have split or swapped atoms. A lower form may exist."}, "known_errors": ["This sort of energy hasn't been checked against measurements. These checks, and any counts of repeated searches, are from calculations in our DFT code, another code. On our DFT code's structures for 81 cases, VASP's barriers and energies differed from that code's by a mean 0.016 eV in r²SCAN+rVV10 (1.4% of their mean size), by 0.009 eV or less in HSE06-D3(BJ) and RPBE (under 1%), and by 0.031 eV in rev-vdW-DF2 (3%). In the 38 quickest of 64 cases that were repeated whole, r²SCAN+rVV10's values differed by a median 0.013 eV (1%). But three of those searches ended with another path or site, and had values up to fourfold, or 1.5 eV, apart.", "In our DFT code, a finer k-mesh moved barriers and reaction energies by under 0.01 eV on average (under 1%), and by 0.17 eV at most.", "Energies are electronic ones, extrapolated to no smearing, with no zero-point, thermal or entropy terms and no spin–orbit coupling. They hold for this slab and coverage, and the slab's size wasn't varied for this case."], "values": [{"quantity": "incorporation energy", "definition": "The change in energy as an adatom of Be and one Ga atom of the top layer swap roles, which is negative where that is favoured. Each adatom is in the lowest place that was found near the site, other than those in which it enters the lattice, which can be lower. No path between the two was calculated.", "eV": {"r²SCAN+rVV10": -1.29, "HSE06-D3(BJ)": -1.36, "rev-vdW-DF2": -1.35, "RPBE": -1.33}, "agreement": "The slab's 3 methods with dispersion agree on the sign, and span 0.07 eV, or 5% of r²SCAN+rVV10's value. RPBE, without dispersion, has the same sign as r²SCAN+rVV10."}], "notes": ["HSE06-D3(BJ)'s exact exchange is on VASP's coarser grid (PRECFOCK = Fast). "], "states": {"about": "All of these are r²SCAN+rVV10's, unless a key names another method. An atom's number is its place in the cell, and a bonded neighbour is any atom within about 1.3 times the sum of the covalent radii, which at a saddle can be a mere contact. A slab's gap and edges are those of the whole thin slab at its k-points, surface states and underside included, so they aren't the material's own. Those points omit Γ, so they can overstate even the slab's gap, and serve only to compare states. The dipole is the whole cell's, and is positive where its positive end is on top. Bader's charges are from VASP's smooth valence density, in basins that critic2 found, and in tests lay up to 0.23 e from those of our DFT code (about 6% of Si's, and 10% of H's). ", "each": [{"state": "Be as an adatom", "formula": "BeGa₃₀P₃₀H₁₂", "forms_relaxed_by_dft": 2, "bonded_neighbours_Å": {"Be73": "Ga5 2.27, P8 2.35, P9 2.36", "Ga5": "Be73 2.27, P3 2.43, P2 2.43, P17 2.44"}, "bader_charges_e": {"Be73": 1.43, "Ga5": 0.04}, "gap_eV": {"r²SCAN+rVV10": 1.46, "HSE06-D3(BJ)": 1.88}, "band_edges_from_the_vacuum_eV": {"r²SCAN+rVV10": {"highest_filled": -5.3, "lowest_empty": -3.83}, "HSE06-D3(BJ)": {"highest_filled": -5.48, "lowest_empty": -3.6}}, "dipole_e_Å": -0.15, "positions_Å": "P2 3.92 1.27 15.22; P3 7.62 1.27 15.22; Ga5 5.77 2.84 15.15; P8 4.01 6.54 15.06; P9 7.53 6.54 15.06; P17 5.77 3.93 12.97; Be73 5.76 5.06 15.61"}, {"state": "Be in the top layer, and the Ga atom that it displaced as an adatom nearby", "formula": "BeGa₃₀P₃₀H₁₂", "forms_relaxed_by_dft": 3, "bonded_neighbours_Å": {"Ga73": "P3 2.58, P2 2.59, Ga11 2.65", "Be5": "P17 2.07, P2 2.13, P3 2.13"}, "bader_charges_e": {"Ga73": 0.5, "Be5": 1.58}, "gap_eV": {"r²SCAN+rVV10": 1.71, "HSE06-D3(BJ)": 2.13}, "band_edges_from_the_vacuum_eV": {"r²SCAN+rVV10": {"highest_filled": -5.43, "lowest_empty": -3.72}, "HSE06-D3(BJ)": {"highest_filled": -5.62, "lowest_empty": -3.48}}, "dipole_e_Å": -0.04, "positions_Å": "P2 4.07 1.28 14.98; P3 7.46 1.28 14.97; Be5 5.77 2.42 14.40; Ga11 5.77 -2.95 14.79; P17 5.77 4.03 13.09; Ga73 5.77 -0.50 15.79"}]}, "run_times": ["relaxations with the learned potential PET-MAD and D3(BJ), 2 runs (73 atoms): 91 to 101 s each on 8 vCPUs (AMD EPYC).", "r²SCAN+rVV10 relaxation in VASP, with the learned potential PET-MAD choosing the steps, 5 runs (73 atoms): 581 to 1,700 s each on 32 vCPUs (AMD EPYC, Intel Xeon).", "r²SCAN+rVV10 single point in VASP, after a rough start in RPBE, 5 runs (73 atoms): 296 to 501 s each on 32 vCPUs (AMD EPYC, Intel Xeon).", "rev-vdW-DF2 single point in VASP, after a rough start in RPBE, 2 runs (73 atoms): 224 to 421 s each on 16 vCPUs (AMD EPYC).", "RPBE single point in VASP, after a rough start in RPBE, 2 runs (73 atoms): 220 to 340 s each on 16 vCPUs (AMD EPYC, Intel Xeon).", "HSE06-D3(BJ) single point in VASP, after a rough start in RPBE, 2 runs (73 atoms): 1,397 to 2,694 s each on 32 vCPUs (AMD EPYC, Intel Xeon)."]}